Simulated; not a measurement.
{"formula": "CaB2S3O13", "space_group": "P2_1/m", "property": "Bader charges", "method": {"name": "r²SCAN, with Bader's analysis of the density", "program": "our DFT code", "known_error": "In our tests on over 100 crystals, our DFT code's and VASP's mean charges of an element differed by 0.01 e in the median, and by about 0.3 e at most, in perchlorates, where our DFT code's match a calculation with all the electrons."}, "notes": ["Sites are numbered by element in the order of the structure's list, and are given only where an element's atoms differ by 0.05 e or more.", "A Bader charge is not an oxidation state: in a salt it's usually smaller, and in an alloy it also counts how the atoms share the space.", "Our own script averages the atoms' charges, and gives any maximum of the density on a bond between two like atoms of a non-metal or metalloid to those atoms.", "The remaining notes are on the crystal's structure and ground state.", "The gap in r²SCAN is typically 20 to 30% too narrow, by our tests."], "values": {"mean_charges_e": {"Ca": 1.73, "B": 2.45, "S": 4.1, "O": -1.46}, "charges_of_unlike_sites_e": {"O1": -1.65, "O2": -1.4, "O3": -1.42, "O4": -1.48, "O5": -1.47, "O6": -1.42, "O7": -1.42, "O8": -1.46}, "mean_basin_volumes_Å3": {"Ca": 12.4, "B": 1.2, "S": 3.4, "O": 14.6}}, "structure": {"cell": {"a": 4.422, "b": 11.811, "c": 8.576, "beta": 106.45}, "sites": [["Ca", "2e", 0.2092, 0.25, 0.0853], ["B", "4f", 0.1314, 0.1449, 0.6682], ["S", "2e", 0.7895, 0.25, 0.399], ["S", "4f", 0.2931, 0.556, 0.1908], ["O", "2e", 0.1374, 0.25, 0.7479], ["O", "2e", 0.46, 0.25, 0.3888], ["O", "2e", 0.8328, 0.25, 0.2377], ["O", "4f", -0.0042, 0.0526, 0.7457], ["O", "4f", 0.0461, 0.6475, 0.5075], ["O", "4f", 0.2428, 0.6335, 0.0559], ["O", "4f", 0.3585, 0.0587, 0.1558], ["O", "4f", 0.4485, 0.1011, 0.6648]], "relaxed_in": "r²SCAN", "starting_structure": "a guess, made by putting other elements into another crystal's structure, and relaxing or resizing it with learned potentials"}, "ground_state": {"method": "r²SCAN", "program": "our DFT code", "energy_above_hull_meV_per_atom": 0, "magnetic_order": "none"}, "run_times": {"this_property": ["Our DFT code, r²SCAN single point with Bader charges (38 atoms, 108 k-points): 35 s on 16 vCPUs (AMD EPYC)."]}}